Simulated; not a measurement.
{"material": "P6/mmm YSi₂(10-11) on Pnma La₂TiO₅(001)", "family": "metals on semiconductors and insulators", "design": {"substrate": "La2TiO5", "film": "YSi2 P6/mmm", "fit": 1}, "method": "One abrupt interface between two stoichiometric slabs in vacuum, at 0 K, with the film strained to the substrate. Indices are on the axes of each space group's standard setting. Each crystal was relaxed beforehand in r²SCAN+rVV10 in VASP. The learned potential PET-MAD ranked its faces and endings, and with D3 chose the arrangement, and but for magnetic metals and some other magnets set the film's thinning and inner displacements and each slab's far face, which DFT holds as they are. r²SCAN+rVV10 in our DFT code (PAW, 480 eV, dipole correction) relaxed up to 6 Å on each side of the interface, and the same atoms of each slab alone, for up to three pairs of endings. The values are those of the pair with the highest work of separation less the cost of its two cuts, which is the potential's less what the bare slabs gain in DFT. Band edges are those of the unstrained bulk crystals in HSE06, plus any spin–orbit shift from r²SCAN in VASP, lined up by the atoms' potentials in each slab's middle, and followed to the interface along any field there.", "check_against_measurements": {"summary": "The barriers were compared with published measurements on 249 pairs, whatever face was measured and with a pair's two barriers related by its measured gap, and were 0.45 eV off for electrons and 0.53 for holes (root mean square), with the largest misses on wide gaps. Their differences between two substrates under one metal beat predicting none, though for electrons only narrowly without the gaps of over 5 eV, but those between two metals on one substrate didn't: they were 0.44 eV off against 0.38, though 70% of those measured at 0.2 eV or more had the right sign. The works were compared with those of 62 pairs, mostly from liquid drops on ceramics or glass and then raised by 28% (the median by which the solid metals' calculated surface energies exceed their liquids' measured surface tensions), and were 0.76 J/m² too high on average, most of all on nitrides, SiC and diamond, and their differences were worse than predicting none (1.04 against 0.54 J/m²). The dipole is unchecked. Where two metals' barriers were calculated to differ by 0.65 eV or more, the measured difference was typically a third of that, so a ranking of metals is the calculation's, and may not hold in real contacts. The 25 electron barriers that were calculated at 0.6 eV or less, with 1.5 eV or more for holes, were 0.5 eV too low on average. About a fifth of the library was added after this comparison: most of its magnets, ordered alloys and semimetals, every crystal of over 24 atoms, and those with Pr, Nd or a noble gas. Eleven electron barriers with those metals, seven of them Cr's, were then 0.77 eV off, or 0.43 without Cr on BN, which was 2.2 eV too low. Three more were stopped unfinished.", "properties": {"electron barrier": {"bar": "missed, with an error in a change of substrate of 0.63 eV, against a bar of 0.40 and 1.31 for predicting no change", "least_change_taken_as_resolved": "0.65 eV"}, "hole barrier": {"bar": "missed, with an error in a change of substrate of 0.80 eV, against a bar of 0.40 and 1.71 for predicting no change", "least_change_taken_as_resolved": "0.8 eV"}}, "failed": {"a barrier's change between two metals on one substrate": "an error of 0.44 eV, against a bar of 0.40 and 0.38 for predicting no change", "work of separation": "an error in a change of 1.04 J/m², against a bar of 0.45 and 0.54 for predicting no change"}}, "known_limit": "Against measurements of liquid metals on crystals with a gap, this method's works of separation did worse than predicting no change. They are those of ideal, clean faces, and can be many times the measured ones, above all on diamond, SiC and nitrides.", "warnings": ["Only those faces of La₂TiO₅ that have small cells were tried, so it may have one of lower energy.", "Nothing tests whether the two crystals would react, or whether this interface could be grown. Other faces, endings or oxygen contents can give very different values."], "caution": "Some of these results are doubtful; see the notes after them.", "substrate": {"formula": "La2TiO5", "space_group": "Pnma", "lattice_lengths_A": [10.996, 3.919, 11.378], "face": "(001)", "cells_in_the_ending": 1, "outer_planes_before_relaxing": "O, La at 0.3 Å, TiO₂ at 1.0 Å, O at 1.5 Å", "hse06_gap_eV": 5.09, "r2scan_rvv10_gap_without_spin_orbit_coupling_eV": 3.82, "spin_orbit_coupling_included": true, "bare_ionisation_energy_eV": 6.05, "bare_electron_affinity_eV": 0.96}, "film": {"formula": "YSi2", "space_group": "P6/mmm", "lattice_lengths_A": [4.067, 4.067, 3.975], "face": "(10-11)", "cells_in_the_ending": 1, "outer_planes_before_relaxing": "Si, Y at 0.4 Å, Si at 0.9 Å, Si at 2.6 Å", "note": "The lattice lengths are the unstrained crystal's, and the bare levels the strained film's.", "bare_work_function_eV": 4.11}, "fit": "2 cells of YSi₂(10-11) on 1 of La₂TiO₅(001), with [1-210] along [010], in 43.1 Å² and 94 atoms; the film is strained by +3.5% and −3.6% in the plane and +0.6% along its normal", "values": {"electron_barrier_eV": 0.87, "hole_barrier_eV": 4.22, "work_of_separation_J_per_m2": 1.35, "shortest_distance_across_A": 1.69, "interface_dipole_eV": 2.28}, "standard_errors": {}, "definitions": {"electron_barrier_eV": "The substrate's conduction edge less the Fermi level.", "hole_barrier_eV": "The Fermi level less the substrate's valence edge.", "work_of_separation_J_per_m2": "The energy to part the interface into two relaxed slabs, with the film still strained.", "shortest_distance_across_A": "The shortest distance between an atom of the substrate and one of the film.", "interface_dipole_eV": "How far joining raises the film's levels against the substrate's, from where a common vacuum level puts them."}, "search": ["the learned potential PET-MAD, with D3's dispersion, relaxed 48 placings of 3 pairs of endings, and has a work of separation of 1.40 J/m² for this one", "La₂TiO₅ ends, before relaxing and in one cell of its face, in O, La at 0.3 Å, TiO₂ at 1.0 Å, O at 1.5 Å", "YSi₂ ends, before relaxing and in one cell of its face, in Si, Y at 0.4 Å, Si at 0.9 Å, Si at 2.6 Å"], "other_endings": ["in the same DFT with La₂TiO₅ ending in O, La at 0.5 Å, O at 0.8 Å, TiO at 2.6 Å, which ranks 0.49 J/m² behind: electron barrier 0.97 eV, hole barrier 4.13 eV, dipole +2.66 eV and work of separation 0.96 J/m² (its joined cell's furthest atom, of O, moved 1.56 Å; less sure, for a rearranged joined cell)", "in the same DFT with La₂TiO₅ ending in La, O at 0.3 Å, TiO₂ at 2.0 Å, O at 2.6 Å, which ranks 0.60 J/m² behind: electron barrier 2.53 eV, hole barrier 2.56 eV, dipole +2.23 eV and work of separation 0.79 J/m² (its joined cell's furthest atom, of La, moved 0.65 Å)"], "bonding": "shortest distance across 1.69 Å (Si–O, the film's atom first); contacts within 1.17 times their covalent radii and 0.7 Å of both atoms' shortest: Si–O 2.3 per nm² at 1.69 Å, Y–O 4.6 per nm² at 2.43–2.44 Å, Si–Ti 2.3 per nm² at 2.54 Å, Si–La 2.3 per nm² at 3.12 Å", "structure": {"cell_A": [[3.919, 0.0, 0.0], [0.0, 10.996, 0.0], [0.0, 0.0, 48.0]], "symbols": "O La O O Ti O La O O La O Ti O O La O O La O O Ti O La O O La O Ti O O La O O La O O Ti O La O O La O Ti O O La O O La O O Ti O La O O La O Ti O O La O Si Y Si Si Y Si Si Y Si Si Y Si Si Y Si Si Y Si Si Y Si Si Y Si Si Y Si Si Y Si", "substrate_atoms": 64, "positions_from_the_learned_potential_A": [[2.94, 2.51, 6.59], [0.98, 3.83, 6.82], [2.94, 5.24, 7.46], [2.95, 8.78, 7.16], [0.97, 8.96, 7.59], [0.98, 10.55, 8.3], [2.94, 1.13, 8.5], [0.98, 2.5, 8.73], [0.98, 7.91, 9.02], [2.94, 6.41, 9.33], [0.98, 5.17, 10.11], [0.99, 3.42, 10.4], [2.94, 2.94, 10.41], [2.94, 10.93, 10.66], [0.98, 9.54, 11.09], [2.94, 8.01, 11.4], [0.98, 3.0, 12.18], [2.94, 1.49, 12.49], [0.98, 0.09, 12.96], [0.98, 8.11, 13.21], [2.94, 7.63, 13.25], [2.94, 5.91, 13.73], [0.98, 4.45, 14.24], [2.94, 3.09, 14.4], [2.94, 8.59, 14.88], [0.98, 9.94, 15.04], [2.94, 0.41, 15.55], [2.94, 2.13, 16.03], [0.98, 2.61, 16.07], [0.98, 5.59, 16.32], [2.94, 6.99, 16.79], [0.98, 8.5, 17.09], [2.94, 2.49, 17.87], [0.98, 4.0, 18.18], [2.94, 5.41, 18.65], [2.94, 8.38, 18.9], [0.98, 8.87, 18.94], [0.98, 10.59, 19.42], [2.94, 1.05, 19.92], [0.98, 2.41, 20.09], [0.98, 7.91, 20.57], [2.94, 6.55, 20.73], [0.98, 5.09, 21.24], [0.98, 3.37, 21.72], [2.94, 2.88, 21.76], [2.94, 10.9, 22.01], [0.98, 9.5, 22.48], [2.94, 7.99, 22.78], [0.98, 3.05, 23.6], [2.94, 1.51, 23.8], [0.98, 0.11, 24.37], [0.97, 8.02, 24.54], [3.05, 7.62, 24.59], [2.97, 5.94, 25.37], [0.98, 4.2, 25.79], [2.95, 2.95, 25.89], [2.93, 8.73, 26.11], [0.97, 10.09, 26.51], [2.94, 10.99, 27.9], [2.85, 1.8, 27.49], [0.99, 1.78, 27.14], [0.97, 5.43, 28.0], [2.92, 6.84, 27.71], [0.97, 8.25, 28.11], [0.97, 3.16, 41.41], [2.92, 1.04, 40.68], [2.93, 4.23, 40.66], [0.97, 0.03, 38.64], [0.97, 3.3, 38.23], [2.93, 0.99, 37.76], [2.93, 2.62, 36.03], [0.97, 0.3, 35.58], [0.97, 3.47, 35.13], [0.97, 5.09, 33.39], [2.93, 2.77, 32.95], [0.97, 0.51, 32.46], [0.97, 2.07, 30.65], [2.93, 10.82, 30.26], [2.93, 3.0, 29.71], [2.93, 8.66, 41.41], [0.96, 6.54, 40.68], [0.97, 9.73, 40.66], [2.93, 5.53, 38.64], [2.93, 8.8, 38.23], [0.97, 6.48, 37.76], [0.97, 8.11, 36.03], [2.93, 5.8, 35.58], [2.93, 8.97, 35.13], [2.93, 10.6, 33.38], [0.97, 8.22, 33.03], [2.93, 5.97, 32.45], [2.93, 7.65, 30.73], [0.97, 5.14, 30.31], [0.97, 8.67, 29.74]], "relaxed_positions_A": [[2.94, 2.51, 6.59], [0.98, 3.83, 6.82], [2.94, 5.24, 7.46], [2.95, 8.78, 7.16], [0.97, 8.96, 7.59], [0.98, 10.55, 8.3], [2.94, 1.13, 8.5], [0.98, 2.5, 8.73], [0.98, 7.91, 9.02], [2.94, 6.41, 9.33], [0.98, 5.17, 10.11], [0.99, 3.42, 10.4], [2.94, 2.94, 10.41], [2.94, 10.93, 10.66], [0.98, 9.54, 11.09], [2.94, 8.01, 11.4], [0.98, 3.0, 12.18], [2.94, 1.49, 12.49], [0.98, 0.09, 12.96], [0.98, 8.11, 13.21], [2.94, 7.63, 13.25], [2.94, 5.91, 13.73], [0.98, 4.45, 14.24], [2.94, 3.09, 14.4], [2.94, 8.59, 14.88], [0.98, 9.94, 15.04], [2.94, 0.41, 15.55], [2.94, 2.13, 16.03], [0.98, 2.61, 16.07], [0.98, 5.59, 16.32], [2.94, 6.99, 16.79], [0.98, 8.5, 17.09], [2.94, 2.49, 17.87], [0.98, 4.0, 18.18], [2.94, 5.41, 18.65], [2.94, 8.38, 18.9], [0.98, 8.87, 18.94], [0.98, 10.59, 19.42], [2.94, 1.05, 19.92], [0.98, 2.41, 20.09], [0.98, 7.91, 20.57], [2.94, 6.55, 20.73], [0.98, 5.09, 21.24], [0.98, 3.37, 21.72], [2.94, 2.88, 21.76], [2.94, 10.9, 22.01], [0.98, 9.5, 22.48], [2.94, 7.99, 22.78], [0.98, 3.04, 23.58], [2.94, 1.52, 23.82], [0.98, 0.1, 24.35], [0.97, 7.95, 24.53], [3.06, 7.59, 24.61], [2.97, 5.91, 25.41], [0.98, 4.21, 25.85], [2.94, 2.94, 25.88], [2.93, 8.73, 26.08], [0.98, 10.11, 26.54], [2.94, 10.97, 27.9], [2.94, 1.79, 27.47], [0.98, 1.79, 27.16], [0.97, 5.46, 27.97], [2.93, 6.85, 27.73], [0.97, 8.28, 28.14], [0.97, 3.09, 41.52], [2.93, 0.97, 40.8], [2.93, 4.15, 40.77], [0.97, -0.05, 38.75], [0.97, 3.22, 38.34], [2.93, 0.91, 37.87], [2.93, 2.54, 36.15], [0.97, 0.22, 35.69], [0.97, 3.4, 35.24], [0.97, 5.06, 33.49], [2.93, 2.74, 33.07], [0.97, 0.5, 32.48], [0.97, 2.11, 30.7], [2.93, 10.84, 30.32], [2.93, 3.02, 29.68], [2.93, 8.58, 41.52], [0.97, 6.46, 40.8], [0.97, 9.65, 40.77], [2.93, 5.45, 38.75], [2.93, 8.72, 38.34], [0.97, 6.41, 37.87], [0.97, 8.04, 36.15], [2.93, 5.72, 35.69], [2.93, 8.89, 35.24], [2.93, 10.58, 33.49], [0.97, 8.21, 33.1], [2.93, 5.96, 32.52], [2.93, 7.63, 30.75], [0.97, 5.18, 30.39], [0.97, 8.67, 29.78]], "largest_force_eV_per_A": 0.039}, "notes_on_the_results": {"warnings": ["The slab of La₂TiO₅ carries a field, by which its levels are put 0.24 eV lower at the interface than in its middle. The values are less sure for that."]}, "run_times": ["structure search with the learned potential PET-MAD and D3 (94 atoms): 316 s on 16 vCPUs (AMD EPYC).", "r²SCAN+rVV10 potentials and edges of a bulk crystal in our DFT code (32 atoms): 9 s on 16 vCPUs (AMD EPYC).", "HSE06 band edges of a bulk crystal in our DFT code (32 atoms): 17 s on 60 vCPUs (AMD EPYC).", "r²SCAN+rVV10 relaxation of a slab in our DFT code, 7 runs (30 to 94 atoms): 24 to 514 s each on 16 vCPUs (AMD EPYC, Intel Xeon).", "r²SCAN+rVV10 single point of a slab in our DFT code, 7 runs (30 to 94 atoms): 45 to 282 s each on 16 vCPUs (AMD EPYC, Intel Xeon)."]}